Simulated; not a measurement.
{"formula": "LaGdV2O8", "space_group": "I-4m2", "property": "orbital make-up of the electronic states", "method": {"name": "r²SCAN, with Löwdin's projections of the states", "program": "our DFT code", "known_error": "In our tests on 61 crystals, our DFT code and VASP agreed within 0.05 eV on a centre and 1 point on a share nine times in ten, but another choice of orbitals often changes a share by 10 to 60% of itself, and typically moves a centre by 0.1 eV, or by 0.3 for an early metal's d and 0.7 for a metal's p."}, "notes": ["Our DFT code projects the states on free atoms' orbitals, made orthogonal by Löwdin's method, and our own script averages over energy, so counts and shares are approximate.", "A shell's centre is the mean energy of the middle 80% of its filled states, over all its element's atoms, and its marks are the means around their 10% and 90% points. Its count includes its share of the bonds, so a formally empty shell has one too.", "What a shell has below the lowest energy that is counted, as in the 2s bands of N, O and F, is left out, so its count can be short.", "r²SCAN puts Gd's filled 4f states about 3 eV too high, and its empty ones too low.", "Energies are from the valence-band top, and states are counted down to −12 eV. A shell may have gaps between its marks, so its centre is a mean and needn't be a level. Weight in a distant band can pull a mark far out, and the centre too.", "The shares of the highest filled and the lowest empty state are means over any states that are degenerate with them. Those within 0.3 eV can differ, since a flatter band nearby can outweigh that state.", "The rest of the states lies in shells that aren't named, such as most elements' outer s, or in no orbital, as between the atoms. Most metals' empty p shells aren't projected on, so their neighbours' counts and shares take in part of that weight.", "The d shells of La and Gd are wide enough to take in part of the neighbours' states, so their weight in the filled states can be too high.", "The f shell of La is empty in the free atom, so its count is mixed in from other states, and its weight in the filled states depends much on the projection.", "These states are calculated without spin–orbit coupling, which would split Gd 4f.", "The remaining notes are on the crystal's structure and ground state.", "In a wide-gap oxide of Ti, V, Nb, Ta, Mo or W, the gap in r²SCAN is typically 0 to 15% below the measured edge of absorption, by our tests.", "r²SCAN can choose the wrong magnetic order, or give one to a crystal that really has none."], "caution": "The crystal's structure or ground state is in some doubt; see the notes after the results.", "structure": {"cell": {"a": 7.342, "c": 6.442}, "sites": [["La", "2a", 0, 0, 0], ["Gd", "2c", 0, 0.5, 0.25], ["V", "2b", 0, 0, 0.5], ["V", "2d", 0, 0.5, 0.75], ["O", "8i", 0.183, 0, 0.6649], ["O", "8i", 0.3237, 0, 0.0771]], "relaxed_in": "r²SCAN", "starting_structure": "a guess, made by putting other elements into another crystal's structure, and relaxing or resizing it with learned potentials"}, "values": {"filled_shells": {"La 5d": {"electrons_per_atom": 1.1, "centre_eV": -2.41, "lower_mark_eV": -3.6, "upper_mark_eV": -0.9}, "La 4f": {"electrons_per_atom": 0.2, "centre_eV": -1.45, "lower_mark_eV": -2.9, "upper_mark_eV": -0.4}, "Gd 5d": {"electrons_per_atom": 1.1, "centre_eV": -2.41, "lower_mark_eV": -3.5, "upper_mark_eV": -0.9}, "Gd 4f": {"electrons_per_atom": 7.1, "centre_eV": -2.19, "lower_mark_eV": -2.6, "upper_mark_eV": -1.6}, "V 3d": {"electrons_per_atom": 2.9, "centre_eV": -2.85, "lower_mark_eV": -3.6, "upper_mark_eV": -1.8}, "O 2p": {"electrons_per_atom": 4.8, "centre_eV": -1.8, "lower_mark_eV": -3.4, "upper_mark_eV": -0.4}}, "shares_within_0.3_eV_of_the_valence_band_top_percent": {"O 2p": 96, "Gd 4f": 1, "the rest": 2}, "shares_within_0.3_eV_of_the_conduction_band_bottom_percent": {"V 3d": 67, "O 2p": 12, "Gd 5d": 10, "La 5d": 9, "the rest": 1}, "shares_of_the_highest_filled_state_percent": {"O 2p": 96, "Gd 4f": 1, "the rest": 2}, "shares_of_the_lowest_empty_state_percent": {"V 3d": 68, "Gd 5d": 14, "La 5d": 10, "O 2p": 7, "the rest": 1}, "other_spins_edge_below_the_valence_band_top_eV": 0.02, "other_spins_edge_above_the_conduction_band_bottom_eV": 0.07, "top_and_bottom_have_opposite_spins": false}, "ground_state": {"method": "r²SCAN", "program": "our DFT code", "energy_above_hull_meV_per_atom": 10, "magnetic_order": "ferromagnetic", "kind_of_order_is_decided_in_this_method": false}, "notes_on_the_results": {"notes": ["The remaining notes are on the crystal's structure and ground state.", "The magnetic order is undecided, since the lowest states are too close to rank with confidence."]}, "run_times": {"this_property": ["Our DFT code, r²SCAN single point with density of states (12 atoms, 5×5×5 k-mesh, 12×12×12 k-mesh for the density of states, spin-polarised): 54 s on 16 vCPUs (Intel Xeon)."]}}